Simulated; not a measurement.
{"material": "Fm-3m NbC(100) on Ibam Ba₂ZnBi₂(010)", "family": "metals on semiconductors and insulators", "design": {"substrate": "Ba2ZnBi2", "film": "NbC", "fit": 1}, "method": "One abrupt interface between two stoichiometric slabs in vacuum, at 0 K, with the film strained to the substrate. Indices are on the axes of each space group's standard setting. Each crystal was relaxed beforehand in r²SCAN+rVV10 in VASP. The learned potential PET-MAD ranked its faces and endings, and with D3 chose the arrangement, and but for magnetic metals and some other magnets set the film's thinning and inner displacements and each slab's far face, which DFT holds as they are. r²SCAN+rVV10 in our DFT code (PAW, 480 eV, dipole correction) relaxed up to 6 Å on each side of the interface, and the same atoms of each slab alone, for up to three pairs of endings. The values are those of the pair with the highest work of separation less the cost of its two cuts, which is the potential's less what the bare slabs gain in DFT. Band edges are those of the unstrained bulk crystals in HSE06, plus any spin–orbit shift from r²SCAN in VASP, lined up by the atoms' potentials in each slab's middle, and followed to the interface along any field there.", "check_against_measurements": {"summary": "The barriers were compared with published measurements on 249 pairs, whatever face was measured and with a pair's two barriers related by its measured gap, and were 0.45 eV off for electrons and 0.53 for holes (root mean square), with the largest misses on wide gaps. Their differences between two substrates under one metal beat predicting none, though for electrons only narrowly without the gaps of over 5 eV, but those between two metals on one substrate didn't: they were 0.44 eV off against 0.38, though 70% of those measured at 0.2 eV or more had the right sign. The works were compared with those of 62 pairs, mostly from liquid drops on ceramics or glass and then raised by 28% (the median by which the solid metals' calculated surface energies exceed their liquids' measured surface tensions), and were 0.76 J/m² too high on average, most of all on nitrides, SiC and diamond, and their differences were worse than predicting none (1.04 against 0.54 J/m²). The dipole is unchecked. Where two metals' barriers were calculated to differ by 0.65 eV or more, the measured difference was typically a third of that, so a ranking of metals is the calculation's, and may not hold in real contacts. The 25 electron barriers that were calculated at 0.6 eV or less, with 1.5 eV or more for holes, were 0.5 eV too low on average. About a fifth of the library was added after this comparison: most of its magnets, ordered alloys and semimetals, every crystal of over 24 atoms, and those with Pr, Nd or a noble gas. Eleven electron barriers with those metals, seven of them Cr's, were then 0.77 eV off, or 0.43 without Cr on BN, which was 2.2 eV too low. Three more were stopped unfinished.", "properties": {"electron barrier": {"bar": "missed, with an error in a change of substrate of 0.63 eV, against a bar of 0.40 and 1.31 for predicting no change", "least_change_taken_as_resolved": "0.65 eV"}, "hole barrier": {"bar": "missed, with an error in a change of substrate of 0.80 eV, against a bar of 0.40 and 1.71 for predicting no change", "least_change_taken_as_resolved": "0.8 eV"}}, "failed": {"a barrier's change between two metals on one substrate": "an error of 0.44 eV, against a bar of 0.40 and 0.38 for predicting no change", "work of separation": "an error in a change of 1.04 J/m², against a bar of 0.45 and 0.54 for predicting no change"}}, "warnings": ["Spin–orbit coupling may close or invert Ba₂ZnBi₂'s gap, which these edges don't allow for, so they may be out by a few tenths of an eV.", "Nothing tests how far the two crystals would react in time, or whether this interface could be grown. Other faces, endings or oxygen contents can give very different values."], "caution": "Some of these results are doubtful; see the notes after them.", "substrate": {"formula": "Ba2ZnBi2", "space_group": "Ibam", "lattice_lengths_A": [7.304, 14.387, 7.094], "face": "(010)", "cells_in_the_ending": 1, "outer_planes_before_relaxing": "Ba₂, Bi₂ at 0.3 Å, Zn₂ at 1.9 Å", "on_the_relaxed_bare_face": "each element's outermost atom lies at a depth of 0.0 Å for Ba, 0.2 Å for Bi and 1.9 Å for Zn", "hse06_gap_eV": 0.03, "r2scan_rvv10_gap_without_spin_orbit_coupling_eV": 0.37, "spin_orbit_coupling_included": true, "bare_ionisation_energy_eV": 2.59, "bare_electron_affinity_eV": 2.56}, "film": {"formula": "NbC", "space_group": "Fm-3m", "lattice_lengths_A": [4.475, 4.475, 4.475], "face": "(100)", "cells_in_the_ending": 1, "outer_planes_before_relaxing": "NbC, NbC at 2.2 Å", "on_the_relaxed_bare_face": "each element's outermost atom lies at a depth of 0.0 Å for C and 0.2 Å for Nb", "note": "The lattice lengths are the unstrained crystal's, and the bare levels the strained film's.", "bare_work_function_eV": 3.72}, "fit": "5 cells of NbC(100) on 1 of Ba₂ZnBi₂(010), with [031] along [001], in 51.8 Å² and 100 atoms; the film is strained by +3.2% and +0.3% in the plane and −0.4% along its normal", "values": {"electron_barrier_eV": 0.29, "hole_barrier_eV": -0.25, "work_of_separation_J_per_m2": 0.85, "shortest_distance_across_A": 3.12, "interface_dipole_eV": 0.87}, "standard_errors": {"electron_barrier_eV": 0.25, "hole_barrier_eV": 0.25, "interface_dipole_eV": 0.25}, "definitions": {"electron_barrier_eV": "The substrate's conduction edge less the Fermi level.", "hole_barrier_eV": "The Fermi level less the substrate's valence edge.", "work_of_separation_J_per_m2": "The energy to part the interface into two relaxed slabs, with the film still strained.", "shortest_distance_across_A": "The shortest distance between an atom of the substrate and one of the film.", "interface_dipole_eV": "How far joining raises the film's levels against the substrate's, from where a common vacuum level puts them.", "standard_errors": "Rough allowances for tied endings, a field in a slab, charge in r²SCAN's bands or a semimetal's gap on the k-mesh. They aren't statistical, and leave out the method's own error."}, "search": ["the learned potential PET-MAD, with D3's dispersion, relaxed 32 placings, and has a work of separation of 0.89 J/m² for this one", "Ba₂ZnBi₂ ends, before relaxing and in one cell of its face, in Ba₂, Bi₂ at 0.3 Å, Zn₂ at 1.9 Å", "NbC ends, before relaxing and in one cell of its face, in NbC, NbC at 2.2 Å"], "other_endings": [], "bonding": "shortest distance across 3.12 Å (C–Ba, the film's atom first); contacts within 1.17 times their covalent radii and 0.7 Å of both atoms' shortest: C–Ba 3.9 per nm² at 3.12–3.13 Å, Nb–Bi 3.9 per nm² at 3.31 Å, Nb–Ba 3.9 per nm² at 3.37 Å", "structure": {"cell_A": [[7.094, 0.0, 0.0], [0.0, 7.304, 0.0], [0.0, 0.0, 53.76]], "symbols": "Ba Ba Bi Bi Zn Zn Bi Bi Ba Ba Ba Ba Bi Bi Zn Zn Bi Bi Ba Ba Ba Ba Bi Bi Zn Zn Bi Bi Ba Ba Ba Ba Bi Bi Zn Zn Bi Bi Ba Ba Nb C Nb C Nb C Nb C Nb C Nb C Nb C Nb C Nb C Nb C Nb C Nb C Nb C Nb C Nb C Nb C Nb C Nb C Nb C Nb C Nb C Nb C Nb C Nb C Nb C Nb C Nb C Nb C Nb C Nb C", "substrate_atoms": 40, "positions_from_the_learned_potential_A": [[3.54, 5.75, 7.12], [0.0, 1.57, 7.12], [7.09, 5.17, 7.38], [3.55, 2.15, 7.38], [5.32, 3.66, 9.03], [1.77, 3.66, 9.03], [0.0, 2.12, 10.63], [3.55, 5.18, 10.63], [3.55, 1.51, 10.99], [0.0, 5.79, 10.99], [7.09, 2.14, 14.28], [3.55, 5.16, 14.28], [3.55, 1.53, 14.61], [0.0, 5.78, 14.61], [1.77, 0.0, 16.23], [5.32, 0.0, 16.23], [3.55, 5.78, 17.85], [7.09, 1.53, 17.85], [0.0, 5.16, 18.18], [3.55, 2.14, 18.18], [3.55, 5.79, 21.48], [7.09, 1.51, 21.48], [0.0, 5.18, 21.8], [3.55, 2.12, 21.8], [5.32, 3.65, 23.42], [1.77, 3.65, 23.42], [7.09, 2.12, 25.05], [3.55, 5.18, 25.05], [3.55, 1.51, 25.37], [0.0, 5.79, 25.37], [7.08, 2.12, 28.7], [3.54, 5.15, 28.69], [3.53, 1.51, 29.0], [7.09, 5.76, 29.0], [1.76, 7.28, 30.68], [5.31, 7.28, 30.62], [3.55, 5.81, 32.29], [7.07, 1.43, 32.3], [7.0, 5.12, 32.52], [3.61, 2.12, 32.52], [0.33, 2.87, 46.43], [1.05, 5.05, 46.64], [1.04, 5.06, 44.32], [0.33, 2.86, 44.39], [0.33, 2.86, 42.14], [1.04, 5.05, 42.14], [1.04, 5.07, 39.88], [0.33, 2.87, 39.93], [0.3, 2.81, 37.74], [1.03, 5.04, 37.69], [1.06, 5.03, 35.67], [0.34, 2.9, 35.42], [1.75, 7.25, 46.43], [2.46, 2.13, 46.64], [2.46, 2.13, 44.32], [1.75, 7.25, 44.39], [1.75, 7.25, 42.14], [2.46, 2.13, 42.14], [2.45, 2.12, 39.88], [1.75, 7.25, 39.92], [1.75, 7.25, 37.7], [2.47, 2.15, 37.69], [2.44, 2.17, 35.67], [1.75, 7.25, 35.39], [4.59, 1.41, 46.43], [5.3, 3.59, 46.64], [5.3, 3.59, 44.32], [4.59, 1.4, 44.39], [4.59, 1.4, 42.14], [5.3, 3.59, 42.14], [5.29, 3.59, 39.86], [4.59, 1.41, 39.91], [4.6, 1.33, 37.67], [5.3, 3.59, 37.67], [5.3, 3.6, 35.64], [4.57, 1.42, 35.34], [6.01, 5.79, 46.43], [6.72, 0.67, 46.64], [6.72, 0.67, 44.32], [6.01, 5.79, 44.39], [6.01, 5.78, 42.14], [6.72, 0.67, 42.14], [6.7, 0.67, 39.85], [6.01, 5.78, 39.91], [5.98, 5.86, 37.67], [6.73, 0.67, 37.62], [6.74, 0.68, 35.48], [6.03, 5.77, 35.34], [3.17, 4.33, 46.43], [3.88, 6.51, 46.64], [3.88, 6.52, 44.32], [3.17, 4.32, 44.39], [3.17, 4.32, 42.14], [3.88, 6.52, 42.14], [3.89, 6.52, 39.86], [3.17, 4.32, 39.93], [3.21, 4.39, 37.74], [3.87, 6.52, 37.62], [3.85, 6.52, 35.47], [3.16, 4.29, 35.41]], "relaxed_positions_A": [[3.54, 5.75, 7.12], [0.0, 1.57, 7.12], [7.09, 5.17, 7.38], [3.55, 2.15, 7.38], [5.32, 3.66, 9.03], [1.77, 3.66, 9.03], [0.0, 2.12, 10.63], [3.55, 5.18, 10.63], [3.55, 1.51, 10.99], [0.0, 5.79, 10.99], [7.09, 2.14, 14.28], [3.55, 5.16, 14.28], [3.55, 1.53, 14.61], [0.0, 5.78, 14.61], [1.77, 0.0, 16.23], [5.32, 0.0, 16.23], [3.55, 5.78, 17.85], [7.09, 1.53, 17.85], [0.0, 5.16, 18.18], [3.55, 2.14, 18.18], [3.55, 5.79, 21.48], [7.09, 1.51, 21.48], [0.0, 5.18, 21.8], [3.55, 2.12, 21.8], [5.32, 3.65, 23.42], [1.77, 3.65, 23.42], [7.09, 2.12, 25.05], [3.55, 5.18, 25.05], [3.55, 1.51, 25.37], [0.0, 5.79, 25.37], [7.08, 2.1, 28.68], [3.54, 5.17, 28.68], [3.53, 1.51, 28.97], [7.09, 5.76, 28.97], [1.76, 7.28, 30.65], [5.31, 7.29, 30.61], [3.53, 5.8, 32.28], [7.08, 1.46, 32.29], [7.0, 5.17, 32.48], [3.62, 2.09, 32.48], [0.33, 2.88, 46.42], [1.04, 5.06, 46.63], [1.04, 5.06, 44.31], [0.33, 2.87, 44.37], [0.33, 2.87, 42.12], [1.04, 5.06, 42.12], [1.04, 5.06, 39.89], [0.33, 2.88, 39.93], [0.31, 2.82, 37.72], [1.04, 5.06, 37.67], [1.05, 5.04, 35.64], [0.34, 2.9, 35.45], [1.75, 7.26, 46.42], [2.46, 2.14, 46.63], [2.46, 2.14, 44.31], [1.75, 7.25, 44.37], [1.75, 7.25, 42.12], [2.46, 2.14, 42.12], [2.46, 2.14, 39.89], [1.75, 7.25, 39.93], [1.75, 7.25, 37.7], [2.47, 2.15, 37.67], [2.45, 2.17, 35.64], [1.75, 7.25, 35.45], [4.59, 1.41, 46.42], [5.3, 3.6, 46.63], [5.3, 3.6, 44.31], [4.59, 1.41, 44.37], [4.59, 1.41, 42.12], [5.3, 3.6, 42.12], [5.3, 3.61, 39.89], [4.59, 1.42, 39.91], [4.58, 1.34, 37.68], [5.3, 3.6, 37.66], [5.3, 3.6, 35.62], [4.57, 1.44, 35.39], [6.01, 5.8, 46.42], [6.72, 0.68, 46.63], [6.72, 0.68, 44.31], [6.01, 5.79, 44.37], [6.01, 5.79, 42.12], [6.72, 0.68, 42.12], [6.72, 0.68, 39.89], [6.01, 5.79, 39.91], [6.01, 5.87, 37.68], [6.72, 0.68, 37.64], [6.74, 0.69, 35.49], [6.03, 5.77, 35.39], [3.17, 4.34, 46.42], [3.88, 6.52, 46.63], [3.88, 6.52, 44.31], [3.17, 4.33, 44.37], [3.17, 4.33, 42.12], [3.88, 6.52, 42.12], [3.88, 6.52, 39.89], [3.17, 4.33, 39.92], [3.19, 4.38, 37.72], [3.88, 6.52, 37.64], [3.86, 6.52, 35.49], [3.16, 4.3, 35.45]], "largest_force_eV_per_A": 0.06}, "notes_on_the_results": {"known_limit": "Against measurements of liquid metals on crystals with a gap, this method's works of separation did worse than predicting no change. They are those of ideal, clean faces, and can be many times the measured ones, above all on diamond, SiC and nitrides. Our DFT code often warns that a k-mesh, which is shifted off Γ, lacks the crystal's symmetry. For 107 bulk crystals with that warning, the HSE06 gaps were within 0.1 eV of VASP's. Its effect on the slabs is untested. ", "warnings": ["A negative barrier's size isn't reliable, since the edges were corrected after the charge had settled, and the k-mesh misses the band's extremum. It means that there is little or no barrier, and that the other is about the gap."]}, "run_times": ["structure search with the learned potential PET-MAD and D3 (100 atoms): 125 s on 16 vCPUs (AMD EPYC).", "r²SCAN+rVV10 potentials and edges of a bulk crystal in our DFT code (10 atoms): 13 s on 16 vCPUs (AMD EPYC).", "HSE06 band edges of a bulk crystal in our DFT code (10 atoms): 21 s on 16 vCPUs (AMD EPYC).", "r²SCAN+rVV10 relaxation of a slab in our DFT code, 3 runs (40 to 100 atoms): 59 to 250 s each on 16 vCPUs (Intel Xeon).", "r²SCAN+rVV10 single point of a slab in our DFT code (100 atoms): 146 s on 60 vCPUs (AMD EPYC).", "r²SCAN+rVV10 single point of a slab in our DFT code, 2 runs (40 to 60 atoms): 88 to 116 s each on 16 vCPUs (Intel Xeon)."]}